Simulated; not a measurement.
{"formula": "Ag5Si2S7", "space_group": "Cc", "property": "Bader charges", "method": {"name": "r²SCAN, with Bader's analysis of the density", "program": "our DFT code", "known_error": "In our tests on over 100 crystals, our DFT code's and VASP's mean charges of an element differed by 0.01 e in the median, and by about 0.3 e at most, in perchlorates, where our DFT code's match a calculation with all the electrons."}, "notes": ["Sites are numbered by element in the order of the structure's list, and are given only where an element's atoms differ by 0.05 e or more.", "A Bader charge is not an oxidation state: in a salt it's usually smaller, and in an alloy it also counts how the atoms share the space.", "Our own script averages the atoms' charges, and gives any maximum of the density on a bond between two like atoms of a non-metal or metalloid to those atoms.", "Electrons between the atoms, as in an electride, count as an atom's unless the density has a maximum there."], "values": {"mean_charges_e": {"Ag": 0.48, "Si": 2.66, "S": -1.1}, "charges_of_unlike_sites_e": {"S1": -1.08, "S2": -1.05, "S3": -1.1, "S4": -1.24, "S5": -1.07, "S6": -1.08, "S7": -1.11}, "mean_basin_volumes_Å3": {"Ag": 21.1, "Si": 6.0, "S": 26.1}}, "structure": {"cell": {"a": 17.127, "b": 6.674, "c": 10.499, "beta": 91.34}, "sites": [["Ag", "4a", 0, 0.0963, 0], ["Ag", "4a", 0.0598, 0.3024, 0.3559], ["Ag", "4a", 0.2178, 0.3186, 0.0548], ["Ag", "4a", 0.2817, 0.1905, 0.4388], ["Ag", "4a", 0.4302, 0.1672, 0.165], ["Si", "4a", 0.1371, 0.1766, 0.7058], ["Si", "4a", 0.3463, 0.3284, 0.767], ["S", "4a", 0.0472, 0.3143, 0.8088], ["S", "4a", 0.1087, 0.1256, 0.1632], ["S", "4a", 0.1603, 0.3285, 0.5356], ["S", "4a", 0.242, 0.1666, 0.8359], ["S", "4a", 0.3147, 0.369, 0.2363], ["S", "4a", 0.389, 0.1864, 0.6027], ["S", "4a", 0.4248, 0.2936, 0.923]], "relaxed_in": "r²SCAN", "starting_structure": "a guess, made by putting other elements into another crystal's structure, and relaxing or resizing it with learned potentials"}, "ground_state": {"method": "r²SCAN", "program": "our DFT code", "energy_above_hull_meV_per_atom": 20, "magnetic_order": "none"}, "notes_on_the_results": {"notes": ["The remaining notes are on the crystal's structure and ground state.", "The ground state's Fermi level lies about 0.2 eV below a gap of about 2.0 eV, with 2 holes between them for every 28 atoms."]}, "run_times": {"this_property": ["Our DFT code, r²SCAN single point with Bader charges (28 atoms, 162 k-points): 87 s on 16 vCPUs (AMD EPYC)."]}}